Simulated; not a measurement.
{"material": "Pmn2₁ Ag₃PS₄(010) on R-3m CaCN₂(11-20)", "family": "junctions of semiconductors and insulators", "design": {"substrate": "CaCN2", "film": "Ag3PS4", "fit": 1}, "method": "One abrupt interface between two stoichiometric slabs in vacuum, at 0 K, with the film strained to the substrate. Indices are on the axes of each space group's standard setting. Each crystal was relaxed beforehand in r²SCAN+rVV10 in VASP. The learned potential PET-MAD ranked its faces and endings, and with D3 chose the arrangement, and but for magnetic metals and some other magnets set the film's thinning and inner displacements and each slab's far face, which DFT holds as they are. r²SCAN+rVV10 in our DFT code (PAW, 480 eV, dipole correction) relaxed up to 6 Å on each side of the interface, and the same atoms of each slab alone, for up to three pairs of endings. The values are those of the pair with the highest work of separation less the cost of its two cuts, which is the potential's less what the bare slabs gain in DFT. Band edges are those of the unstrained bulk crystals in HSE06, plus any spin–orbit shift from r²SCAN in VASP, lined up by the atoms' potentials in each slab's middle, and followed to the interface along any field there.", "check_against_measurements": {"summary": "The valence offsets were compared with published measurements on 103 pairs, whatever face was measured, and the conduction offsets on 40, many of them derived from measured gaps. They were 0.91 and 0.93 eV off (root mean square). Half of the valence offsets were within 0.38 eV, but 19 missed by over 1 eV, and the worst by 3.9 eV. Sorted afterwards, those with a face that is said to be made neutral by a partly filled plane, or with a warning of a field, did no better than predicting no change, and those with a gap of over 6 eV were about 1.2 eV off. The work and the dipole are unchecked. About a fifth of the library was added after this comparison: most of its magnets, ordered alloys and semimetals, every crystal of over 24 atoms, and those with Pr, Nd or a noble gas.", "properties": {"valence offset": {"bar": "missed, with a mean error in a change of 0.92 eV, against a bar of 0.35 and 1.76 for predicting no change", "least_change_taken_as_resolved": "0.95 eV"}, "conduction offset": {"bar": "missed, with a mean error in a change of 0.70 eV, against a bar of 0.35 and 1.42 for predicting no change", "least_change_taken_as_resolved": "0.95 eV"}}}, "known_limit": "Our DFT code often warns that a k-mesh, which is shifted off Γ, lacks the crystal's symmetry. For 107 bulk crystals with that warning, the HSE06 gaps were within 0.1 eV of VASP's. Its effect on the slabs is untested.", "warnings": ["Nothing tests how far the two crystals would react in time, or whether this interface could be grown. Other faces, endings or oxygen contents can give very different values."], "caution": "Some of these results are doubtful; see the notes after them.", "substrate": {"formula": "CaCN2", "space_group": "R-3m", "lattice_lengths_A": [3.667, 3.667, 14.834], "face": "(11-20)", "cells_in_the_ending": 1, "outer_planes_before_relaxing": "CaCN₂, CaCN₂ at 1.8 Å", "on_the_relaxed_bare_face": "each element's outermost atom lies at a depth of 0.0 Å for C, 0.0 Å for N and 0.1 Å for Ca", "hse06_gap_eV": 4.85, "r2scan_rvv10_gap_without_spin_orbit_coupling_eV": 3.92, "spin_orbit_coupling_included": false, "bare_ionisation_energy_eV": 5.18, "bare_electron_affinity_eV": 0.32}, "film": {"formula": "Ag3PS4", "space_group": "Pmn2_1", "lattice_lengths_A": [7.557, 6.855, 6.489], "face": "(010)", "cells_in_the_ending": 1, "outer_planes_before_relaxing": "S₂, Ag₂ at 0.3 Å, PS at 1.0 Å, Ag at 1.4 Å", "on_the_relaxed_bare_face": "each element's outermost atom lies at a depth of 0.0 Å for S, 1.0 Å for Ag and 1.1 Å for P", "note": "The lattice lengths are the unstrained crystal's, and the bare levels the strained film's.", "hse06_gap_eV": 2.3, "r2scan_rvv10_gap_without_spin_orbit_coupling_eV": 1.55, "spin_orbit_coupling_included": true, "bare_ionisation_energy_eV": 6.18, "bare_electron_affinity_eV": 3.88}, "fit": "2 cells of Ag₃PS₄(010) on 3 of CaCN₂(11-20), with [001] along [1-100], in 94.2 Å² and 248 atoms; the film is strained by −1.8% and −2.1% in the plane and +2.4% along its normal", "values": {"valence_offset_eV": 0.91, "conduction_offset_eV": -1.65, "work_of_separation_J_per_m2": 0.48, "shortest_distance_across_A": 2.22, "interface_dipole_eV": 1.91, "alignment": "straddling (type I), with the lower conduction edge in Ag₃PS₄ and the higher valence edge in Ag₃PS₄"}, "standard_errors": {}, "definitions": {"valence_offset_eV": "The film's valence edge less the substrate's.", "conduction_offset_eV": "The film's conduction edge less the substrate's.", "work_of_separation_J_per_m2": "The energy to part the interface into two relaxed slabs, with the film still strained.", "shortest_distance_across_A": "The shortest distance between an atom of the substrate and one of the film.", "interface_dipole_eV": "How far joining raises the film's levels against the substrate's, from where a common vacuum level puts them."}, "search": ["the learned potential PET-MAD, with D3's dispersion, relaxed 32 placings, and has a work of separation of 0.50 J/m² for this one", "CaCN₂ ends, before relaxing and in one cell of its face, in CaCN₂, CaCN₂ at 1.8 Å", "Ag₃PS₄ ends, before relaxing and in one cell of its face, in S₂, Ag₂ at 0.3 Å, PS at 1.0 Å, Ag at 1.4 Å"], "other_endings": [], "bonding": "shortest distance across 2.22 Å (Ag–N, the film's atom first); contacts within 1.17 times their covalent radii and 0.7 Å of both atoms' shortest: Ag–N 3.2 per nm² at 2.22–2.41 Å, S–Ca 3.2 per nm² at 2.83–3.23 Å, Ag–Ca 1.1 per nm² at 3.73 Å", "structure": {"cell_A": [[-2.5, 5.839, 0.0], [-13.637, -5.839, 0.0], [0.0, 0.0, 60.48]], "symbols": "Ca C N N Ca C N N Ca C N N Ca C N N Ca C N N Ca C N N Ca C N N Ca C N N Ca C N N Ca C N N Ca C N N Ca C N N Ca C N N Ca C N N Ca C N N Ca C N N Ca C N N Ca C N N Ca C N N Ca C N N Ca C N N Ca C N N Ca C N N Ca C N N Ca C N N Ca C N N Ca C N N Ca C N N Ca C N N Ca C N N S S Ag Ag P S Ag S S Ag S P Ag Ag S S S S Ag Ag P S Ag S S Ag S P Ag Ag S S S S Ag Ag P S Ag S S Ag S P Ag Ag S S S S Ag Ag P S Ag S S Ag S P Ag Ag S S S S Ag Ag P S Ag S S Ag S P Ag Ag S S S S Ag Ag P S Ag S S Ag S P Ag Ag S S S S Ag Ag P S Ag S S Ag S P Ag Ag S S S S Ag Ag P S Ag S S Ag S P Ag Ag S S", "substrate_atoms": 120, "positions_from_the_learned_potential_A": [[-6.62, 2.93, 7.86], [-8.05, 0.01, 7.71], [-7.01, 0.66, 7.72], [-9.09, -0.65, 7.74], [-5.37, 0.0, 9.42], [-6.81, -2.92, 9.55], [-5.7, -2.42, 9.54], [-10.43, 2.42, 9.55], [-6.62, 2.92, 11.39], [-8.07, 0.0, 11.34], [-6.94, 0.48, 11.34], [-9.2, -0.48, 11.35], [-5.38, 0.0, 13.2], [-6.82, -2.92, 13.2], [-8.19, 3.4, 13.2], [-7.95, -3.4, 13.2], [-6.63, 2.92, 15.04], [-8.07, 0.0, 15.04], [-6.94, 0.48, 15.04], [-9.2, -0.48, 15.04], [-5.38, 0.0, 16.87], [-6.82, -2.92, 16.87], [-8.19, 3.4, 16.87], [-7.95, -3.4, 16.87], [-6.63, 2.92, 18.7], [-8.07, 0.0, 18.7], [-6.94, 0.48, 18.7], [-9.2, -0.48, 18.7], [-5.37, -0.05, 20.52], [-6.82, -2.92, 20.57], [-8.17, 3.36, 20.55], [-7.97, -3.35, 20.59], [-6.54, 2.85, 22.34], [-8.07, 0.01, 22.42], [-6.91, 0.41, 22.4], [-9.23, -0.39, 22.46], [-10.85, 0.1, 24.14], [-9.24, 2.82, 24.1], [-8.1, 3.28, 24.04], [-10.38, 2.38, 24.15], [-14.88, -2.91, 7.86], [-2.67, 0.01, 7.71], [-1.63, 0.66, 7.72], [-3.71, -0.65, 7.74], [-16.13, 0.0, 9.42], [-3.93, 2.92, 9.55], [-2.82, 3.42, 9.54], [-5.05, 2.42, 9.55], [-14.88, -2.92, 11.39], [-2.69, 0.0, 11.34], [-1.56, 0.48, 11.34], [-3.82, -0.48, 11.35], [-0.0, 0.0, 13.2], [-3.94, 2.92, 13.2], [-2.81, 3.4, 13.2], [-5.07, 2.44, 13.2], [-1.25, 2.92, 15.04], [-2.69, 0.0, 15.04], [-1.56, 0.48, 15.04], [-3.82, -0.48, 15.04], [-0.0, 0.0, 16.87], [-3.94, 2.92, 16.87], [-2.81, 3.4, 16.87], [-5.07, 2.44, 16.87], [-1.25, 2.92, 18.7], [-2.69, 0.0, 18.7], [-1.56, 0.48, 18.7], [-3.82, -0.48, 18.7], [-13.63, -5.82, 20.53], [-3.92, 2.9, 20.52], [-2.81, 3.42, 20.56], [-5.03, 2.38, 20.5], [-1.27, 2.93, 22.41], [-2.69, -0.03, 22.41], [-1.57, 0.48, 22.42], [-3.8, -0.54, 22.4], [-5.38, -0.15, 24.17], [-3.89, 2.86, 24.28], [-2.83, 3.5, 24.34], [-4.94, 2.24, 24.15], [-9.5, -2.91, 7.86], [-13.43, 0.01, 7.71], [-12.39, 0.66, 7.72], [-14.47, -0.65, 7.74], [-10.75, 0.0, 9.42], [-12.19, -2.92, 9.55], [-11.08, -2.42, 9.54], [-13.31, -3.42, 9.55], [-9.5, -2.92, 11.39], [-13.45, 0.0, 11.34], [-12.32, 0.48, 11.34], [-14.58, -0.48, 11.35], [-10.76, 0.0, 13.2], [-12.2, -2.92, 13.2], [-11.07, -2.44, 13.2], [-13.33, -3.4, 13.2], [-9.51, -2.92, 15.04], [-13.45, 0.0, 15.04], [-12.32, 0.48, 15.04], [-14.58, -0.48, 15.04], [-10.76, 0.0, 16.87], [-12.2, -2.92, 16.87], [-11.07, -2.44, 16.87], [-13.33, -3.4, 16.87], [-9.51, -2.92, 18.7], [-13.45, 0.0, 18.7], [-12.32, 0.48, 18.7], [-14.58, -0.48, 18.7], [-10.76, 0.04, 20.54], [-12.21, -2.89, 20.56], [-11.08, -2.4, 20.56], [-13.33, -3.39, 20.57], [-9.55, -2.83, 22.46], [-13.48, 0.05, 22.4], [-12.37, 0.58, 22.39], [-14.58, -0.48, 22.42], [-13.61, -5.78, 24.16], [-12.3, -2.8, 24.11], [-11.28, -2.15, 24.05], [-13.34, -3.46, 24.14], [-8.53, 0.95, 52.77], [-11.58, -0.35, 52.77], [-7.3, -0.9, 51.75], [-11.08, -2.51, 51.76], [-10.28, 0.82, 51.7], [-8.58, -3.14, 51.62], [-6.74, 1.96, 51.24], [-5.24, -1.5, 50.56], [-9.93, -0.04, 49.83], [-8.86, -2.48, 49.18], [-6.43, 1.25, 48.8], [-5.62, -0.63, 48.72], [-8.95, 1.51, 48.12], [-11.71, 0.34, 48.09], [-6.89, -1.86, 47.69], [-10.68, -3.47, 47.68], [-8.51, 0.91, 45.59], [-11.54, -0.41, 45.58], [-7.1, -1.12, 45.22], [-11.04, -2.86, 45.2], [-10.27, 0.81, 44.52], [-8.56, -3.15, 44.46], [-6.74, 1.95, 44.17], [-5.27, -1.51, 43.56], [-9.92, -0.04, 42.69], [-8.9, -2.44, 42.08], [-6.4, 1.24, 41.79], [-5.61, -0.64, 41.73], [-8.88, 1.53, 41.04], [-11.76, 0.35, 41.03], [-6.89, -1.86, 40.67], [-10.68, -3.47, 40.66], [-8.51, 0.91, 38.57], [-11.54, -0.41, 38.56], [-7.1, -1.12, 38.2], [-11.04, -2.86, 38.18], [-10.27, 0.81, 37.5], [-8.56, -3.15, 37.44], [-6.74, 1.95, 37.15], [-5.27, -1.51, 36.54], [-9.92, -0.04, 35.67], [-8.9, -2.44, 35.06], [-6.4, 1.24, 34.77], [-5.61, -0.64, 34.71], [-8.88, 1.53, 34.02], [-11.76, 0.35, 34.01], [-6.89, -1.86, 33.65], [-10.68, -3.47, 33.64], [-8.51, 0.91, 31.55], [-11.54, -0.41, 31.54], [-7.08, -1.12, 31.22], [-11.11, -2.84, 31.14], [-10.28, 0.83, 30.5], [-8.58, -3.13, 30.42], [-6.79, 2.14, 30.25], [-5.39, -1.36, 29.44], [-9.79, 0.1, 28.62], [-9.06, -2.46, 28.01], [-6.25, 1.58, 27.84], [-5.72, -0.38, 27.65], [-8.87, 2.2, 27.55], [-12.02, -0.29, 27.64], [-7.16, -1.39, 26.58], [-10.52, -4.04, 26.64], [-1.71, 3.87, 52.77], [-4.76, 2.57, 52.77], [-14.12, -3.82, 51.75], [-4.27, 0.4, 51.76], [-3.46, 3.74, 51.7], [-1.76, -0.22, 51.62], [-13.56, -0.96, 51.24], [-12.06, -4.42, 50.56], [-3.11, 2.88, 49.83], [-2.04, 0.43, 49.18], [-13.24, -1.67, 48.8], [-12.44, -3.55, 48.72], [-2.13, 4.43, 48.12], [-4.89, 3.26, 48.09], [-13.71, -4.78, 47.69], [-3.86, -0.55, 47.68], [-1.7, 3.83, 45.59], [-4.72, 2.51, 45.58], [-13.92, -4.04, 45.22], [-4.22, 0.06, 45.2], [-3.45, 3.73, 44.52], [-1.75, -0.23, 44.46], [-13.55, -0.97, 44.17], [-12.08, -4.42, 43.56], [-3.1, 2.88, 42.69], [-2.08, 0.48, 42.08], [-13.22, -1.68, 41.79], [-12.43, -3.56, 41.73], [-2.06, 4.45, 41.04], [-4.94, 3.26, 41.03], [-13.71, -4.78, 40.67], [-3.86, -0.55, 40.66], [-1.7, 3.83, 38.57], [-4.72, 2.51, 38.56], [-13.92, -4.04, 38.2], [-4.22, 0.06, 38.18], [-3.45, 3.73, 37.5], [-1.75, -0.23, 37.44], [-13.55, -0.97, 37.15], [-12.08, -4.42, 36.54], [-3.1, 2.88, 35.67], [-2.08, 0.48, 35.06], [-13.22, -1.68, 34.77], [-12.43, -3.56, 34.71], [-2.06, 4.45, 34.02], [-4.94, 3.26, 34.01], [-13.71, -4.78, 33.65], [-3.86, -0.55, 33.64], [-1.7, 3.83, 31.55], [-4.72, 2.51, 31.54], [-13.9, -4.07, 31.11], [-4.24, 0.08, 31.14], [-3.44, 3.72, 30.41], [-1.78, -0.23, 30.47], [-13.47, -1.31, 30.0], [-11.9, -4.68, 29.67], [-3.23, 3.08, 28.54], [-2.15, 0.82, 28.14], [-13.32, -2.36, 27.66], [-12.28, -4.17, 27.71], [-1.35, 3.07, 25.91], [-6.62, 2.81, 25.73], [-13.52, -5.61, 26.99], [-3.93, -0.47, 26.62]], "relaxed_positions_A": [[-6.62, 2.93, 7.86], [-8.05, 0.01, 7.71], [-7.01, 0.66, 7.72], [-9.09, -0.65, 7.74], [-5.37, 0.0, 9.42], [-6.81, -2.92, 9.55], [-5.7, -2.42, 9.54], [-10.43, 2.42, 9.55], [-6.62, 2.92, 11.39], [-8.07, 0.0, 11.34], [-6.94, 0.48, 11.34], [-9.2, -0.48, 11.35], [-5.38, 0.0, 13.2], [-6.82, -2.92, 13.2], [-8.19, 3.4, 13.2], [-7.95, -3.4, 13.2], [-6.63, 2.92, 15.04], [-8.07, 0.0, 15.04], [-6.94, 0.48, 15.04], [-9.2, -0.48, 15.04], [-5.38, 0.0, 16.87], [-6.82, -2.92, 16.87], [-8.19, 3.4, 16.87], [-7.95, -3.4, 16.87], [-6.63, 2.92, 18.7], [-8.07, 0.0, 18.7], [-6.94, 0.48, 18.7], [-9.2, -0.48, 18.7], [-5.38, -0.05, 20.51], [-6.82, -2.92, 20.54], [-8.17, 3.36, 20.52], [-7.97, -3.36, 20.55], [-6.55, 2.84, 22.31], [-8.08, 0.01, 22.39], [-6.92, 0.41, 22.37], [-9.24, -0.4, 22.42], [-10.85, 0.09, 24.13], [-9.25, 2.81, 24.04], [-8.11, 3.28, 24.0], [-10.39, 2.38, 24.09], [-14.88, -2.91, 7.86], [-2.67, 0.01, 7.71], [-1.63, 0.66, 7.72], [-3.71, -0.65, 7.74], [-16.13, 0.0, 9.42], [-3.93, 2.92, 9.55], [-2.82, 3.42, 9.54], [-5.05, 2.42, 9.55], [-14.88, -2.92, 11.39], [-2.69, 0.0, 11.34], [-1.56, 0.48, 11.34], [-3.82, -0.48, 11.35], [0.0, 0.0, 13.2], [-3.94, 2.92, 13.2], [-2.81, 3.4, 13.2], [-5.07, 2.44, 13.2], [-1.25, 2.92, 15.04], [-2.69, 0.0, 15.04], [-1.56, 0.48, 15.04], [-3.82, -0.48, 15.04], [0.0, 0.0, 16.87], [-3.94, 2.92, 16.87], [-2.81, 3.4, 16.87], [-5.07, 2.44, 16.87], [-1.25, 2.92, 18.7], [-2.69, 0.0, 18.7], [-1.56, 0.48, 18.7], [-3.82, -0.48, 18.7], [-13.63, -5.82, 20.53], [-3.92, 2.9, 20.51], [-2.81, 3.42, 20.54], [-5.03, 2.38, 20.48], [-1.27, 2.92, 22.39], [-2.7, -0.04, 22.39], [-1.58, 0.47, 22.4], [-3.81, -0.55, 22.38], [-5.41, -0.16, 24.14], [-3.91, 2.85, 24.21], [-2.85, 3.48, 24.27], [-4.96, 2.24, 24.09], [-9.5, -2.91, 7.86], [-13.43, 0.01, 7.71], [-12.39, 0.66, 7.72], [-14.47, -0.65, 7.74], [-10.75, 0.0, 9.42], [-12.19, -2.92, 9.55], [-11.08, -2.42, 9.54], [-13.31, -3.42, 9.55], [-9.5, -2.92, 11.39], [-13.45, 0.0, 11.34], [-12.32, 0.48, 11.34], [-14.58, -0.48, 11.35], [-10.76, 0.0, 13.2], [-12.2, -2.92, 13.2], [-11.07, -2.44, 13.2], [-13.33, -3.4, 13.2], [-9.51, -2.92, 15.04], [-13.45, 0.0, 15.04], [-12.32, 0.48, 15.04], [-14.58, -0.48, 15.04], [-10.76, 0.0, 16.87], [-12.2, -2.92, 16.87], [-11.07, -2.44, 16.87], [-13.33, -3.4, 16.87], [-9.51, -2.92, 18.7], [-13.45, 0.0, 18.7], [-12.32, 0.48, 18.7], [-14.58, -0.48, 18.7], [-10.77, 0.03, 20.53], [-12.21, -2.9, 20.53], [-11.09, -2.4, 20.52], [-13.33, -3.4, 20.54], [-9.56, -2.84, 22.43], [-13.48, 0.04, 22.38], [-12.38, 0.58, 22.37], [-14.59, -0.49, 22.4], [-13.62, -5.79, 24.15], [-12.31, -2.81, 24.03], [-11.29, -2.14, 23.96], [-13.34, -3.48, 24.08], [-8.51, 0.93, 52.73], [-11.56, -0.36, 52.73], [-7.28, -0.91, 51.71], [-11.06, -2.53, 51.72], [-10.26, 0.81, 51.66], [-8.56, -3.15, 51.58], [-6.72, 1.95, 51.2], [-5.22, -1.52, 50.52], [-9.91, -0.05, 49.79], [-8.84, -2.5, 49.14], [-6.41, 1.23, 48.77], [-5.6, -0.65, 48.68], [-8.93, 1.5, 48.08], [-11.69, 0.33, 48.05], [-6.87, -1.88, 47.65], [-10.66, -3.48, 47.64], [-8.49, 0.89, 45.55], [-11.52, -0.42, 45.55], [-7.08, -1.13, 45.18], [-11.02, -2.87, 45.16], [-10.25, 0.8, 44.48], [-8.54, -3.16, 44.42], [-6.72, 1.94, 44.14], [-5.25, -1.52, 43.52], [-9.9, -0.06, 42.65], [-8.88, -2.45, 42.04], [-6.38, 1.23, 41.75], [-5.6, -0.66, 41.69], [-8.86, 1.51, 41.01], [-11.74, 0.33, 40.99], [-6.87, -1.88, 40.63], [-10.66, -3.48, 40.62], [-8.49, 0.89, 38.53], [-11.52, -0.42, 38.53], [-7.08, -1.13, 38.16], [-11.02, -2.87, 38.14], [-10.25, 0.8, 37.46], [-8.54, -3.16, 37.4], [-6.72, 1.94, 37.12], [-5.25, -1.52, 36.5], [-9.9, -0.06, 35.63], [-8.88, -2.45, 35.02], [-6.38, 1.23, 34.73], [-5.6, -0.66, 34.67], [-8.86, 1.51, 33.99], [-11.74, 0.33, 33.97], [-6.87, -1.88, 33.61], [-10.66, -3.48, 33.6], [-8.49, 0.89, 31.51], [-11.52, -0.42, 31.51], [-7.08, -1.15, 31.19], [-11.07, -2.84, 31.12], [-10.26, 0.82, 30.46], [-8.55, -3.14, 30.38], [-6.8, 2.18, 30.23], [-5.36, -1.34, 29.41], [-9.78, 0.09, 28.58], [-9.07, -2.48, 27.96], [-6.21, 1.59, 27.82], [-5.69, -0.38, 27.62], [-8.83, 2.21, 27.57], [-12.04, -0.23, 27.64], [-7.14, -1.4, 26.57], [-10.54, -4.02, 26.59], [-1.7, 3.85, 52.73], [-4.74, 2.56, 52.73], [-14.1, -3.83, 51.71], [-4.25, 0.39, 51.72], [-3.44, 3.73, 51.66], [-1.74, -0.23, 51.58], [-13.54, -0.97, 51.2], [-12.04, -4.44, 50.52], [-3.09, 2.87, 49.79], [-2.02, 0.42, 49.14], [-13.22, -1.69, 48.77], [-12.42, -3.56, 48.68], [-2.11, 4.42, 48.08], [-4.87, 3.25, 48.05], [-13.69, -4.8, 47.65], [-3.84, -0.56, 47.64], [-1.68, 3.81, 45.55], [-4.7, 2.5, 45.55], [-13.9, -4.05, 45.18], [-4.2, 0.05, 45.16], [-3.43, 3.72, 44.48], [-1.73, -0.24, 44.42], [-13.54, -0.98, 44.14], [-12.06, -4.44, 43.52], [-3.08, 2.86, 42.65], [-2.06, 0.47, 42.04], [-13.2, -1.69, 41.75], [-12.41, -3.58, 41.69], [-2.04, 4.43, 41.01], [-4.92, 3.25, 40.99], [-13.69, -4.8, 40.63], [-3.84, -0.56, 40.62], [-1.68, 3.81, 38.53], [-4.7, 2.5, 38.53], [-13.9, -4.05, 38.16], [-4.2, 0.05, 38.14], [-3.43, 3.72, 37.46], [-1.73, -0.24, 37.4], [-13.54, -0.98, 37.12], [-12.06, -4.44, 36.5], [-3.08, 2.86, 35.63], [-2.06, 0.47, 35.02], [-13.2, -1.69, 34.73], [-12.41, -3.58, 34.67], [-2.04, 4.43, 33.99], [-4.92, 3.25, 33.97], [-13.69, -4.8, 33.61], [-3.84, -0.56, 33.6], [-1.68, 3.81, 31.51], [-4.7, 2.5, 31.51], [-13.89, -4.08, 31.09], [-4.2, 0.07, 31.13], [-3.43, 3.71, 30.37], [-1.76, -0.24, 30.44], [-13.49, -1.26, 29.96], [-11.89, -4.64, 29.63], [-3.19, 3.09, 28.5], [-2.16, 0.82, 28.13], [-13.32, -2.32, 27.61], [-12.3, -4.13, 27.68], [-1.36, 3.05, 25.87], [-6.63, 2.83, 25.72], [-13.53, -5.59, 26.97], [-3.91, -0.47, 26.57]], "largest_force_eV_per_A": 0.065}, "notes_on_the_results": {"warnings": ["The joined cell has rearranged, moving an atom of Ag in Ag₃PS₄ by 2.1 Å, and another search could end elsewhere."]}, "run_times": ["structure search with the learned potential PET-MAD and D3 (248 atoms): 964 s on 16 vCPUs (AMD EPYC).", "r²SCAN+rVV10 potentials and edges of a bulk crystal in our DFT code, 2 runs (4 to 16 atoms): 5 to 18 s each on 16 vCPUs (AMD EPYC, Intel Xeon).", "HSE06 band edges of a bulk crystal in our DFT code, 2 runs (4 to 16 atoms): 8 s each on 16 vCPUs (AMD EPYC, Intel Xeon).", "r²SCAN+rVV10 relaxation of a slab in our DFT code, 3 runs (120 to 248 atoms): 99 to 2,324 s each on 16 vCPUs (AMD EPYC, Intel Xeon).", "r²SCAN+rVV10 single point of a slab in our DFT code, 3 runs (120 to 248 atoms): 77 to 810 s each on 16 vCPUs (AMD EPYC)."]}